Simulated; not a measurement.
{"reaction": "InF3 + H → InF2 + HF", "what": "Abstraction in the gas: H takes F from In.", "about": "One reaction of two uncharged molecules in the gas. The first is a precursor for atomic layer or chemical vapour deposition, a fragment of one or the product of its earlier exchanges, and the other a co-reactant, etchant, by-product or radical that it may meet. Such reactions run where doses overlap, and are only analogues of those on a surface. The reaction was listed by rule, so the same pair may react faster in another way, and its molecules may never have been made. Each is taken as a monomer, though some, such as BH3 and many of Al's, dimerise. Formulas show which atoms are joined, and no multiple bonds.", "method": {"program": "PySCF 2.15.1, in Gaussian basis sets with density fitting. Elements beyond Kr have scalar-relativistic core potentials, and lighter ones no relativity.", "search": "The learned potential OrbMol-v2 searched each molecule's shapes, conformers and spins. It sought the path from random guesses with the bonds half made, and by drawing the free molecules together, and followed each saddle down on both sides. Isomers of one complex are taken to interconvert freely.", "structures": "The lowest few forms of each molecule and the lowest path's saddles were relaxed in ωB97X-D3(BJ), in def2-TZVP with def2-SVP on C and H. So were that path's intermediates, and the reactants' complex and the deepest one where the potential binds them by over 34 kJ/mol, in one whole spin. That functional also gave the harmonic vibrations (by finite differences), the dipoles, the Mayer bond orders and the Hirshfeld charges, whose free atoms are spherical, spin-restricted Hartree–Fock ones.", "energies": "Single points on those structures in def2-TZVPD, with no counterpoise correction. ωB97M-V is the main method, and each molecule has the spin that is lowest in it. Open shells are unrestricted, and so is a singlet saddle, pair's complex or molecule with a partly filled d shell, where ωB97X-D3(BJ) finds that lower. Those states were tested for stability only in that functional, from which the others start. The d⁰ molecules of Cr, Ru and Os were tested too, unless a doubt says otherwise, but are taken as open shells only where all four functionals prefer that by 8 kJ/mol or more, since exact exchange favours it. Other singlet molecules are restricted and untested. r²SCAN has no exact exchange, and usually puts barriers too low. Spin–orbit coupling is left out, but for the levels of free O, OH and halogen atoms, which are from separate first-order PBE0 runs in our DFT code.", "CCSD(T)": "On restricted Hartree–Fock orbitals with a frozen core, in def2-TZVPP, plus MP2's change on going to def2-QZVPP. It isn't extrapolated to a complete basis. Transition metals' outer s and p shells, and the d shells of Ga to Br and In to I, are correlated in these valence bases with no counterpoise correction, which overbinds their saddles and complexes (by up to 26 kJ/mol, or 39%, in a few tests in MP2).", "thermal_terms": "Ideal gases at 1 bar, of rigid rotors with unscaled harmonic vibrations, each in one conformer. The entropy of modes under about 100 cm⁻¹ is damped by Grimme's formula. All the methods share these terms.", "rates": "Transition-state theory from the free reactants over each saddle, with Eckart's tunnelling. That is in series with their meeting, as hard spheres 5 Å across, and with the products' parting, by detailed balance with such a meeting (or for a single product, with its falling apart at kT/h). They're forward rates, in the limit of high pressure, with any complex in a steady state. An error of 10 kJ/mol changes one eightfold at 300 °C. The shared entropies' error can be tenfold too, and isn't in the spread."}, "known_errors": ["Against measurements on small molecules, ωB97M-V missed three of our five marks. Its reaction enthalpies are off by 7 kJ/mol on average (8%) in 27 cases with no transition metal, which passed, and by 20 (24%) in 14 with one, which missed. Its 16 rates of abstraction are off threefold on average, which passed. Its 12 other rates are off twentyfold, and their changes between like cases by 106%, which missed. The worst are its only two of transition metals: Ti(NMe2)4 with NH3 is ten million times too slow, for no known reason, and Fe(CO)4 with H2, which changes spin, 20,000 times too fast. Its 20 activation energies are off by 7 kJ/mol (42%), which missed. In that order CCSD(T), which lacks that Ti case, is off by 6%, 16%, elevenfold, eightfold and 21%. Four more cases have no calculated rate. Nearly all the rates are of silanes and germanes, and none is of Mo, W, Ru, Rh or Ir, nor of an exchange between centres, a silylation, an addition to an oxo or a transfer of O.", "In 47 random cases with a rate, most of them small, a separate search from other random starts gave one over ten times higher in 1 (2%), by 300,000 times, and over ten times lower in 2.", "DFT refines only the potential's lowest saddle for a stage, unless that fails. "], "molecules": {"InF3": {"spin": "singlet", "reacting_bonds": ["In–F 1.92 Å, order 0.91"], "charges_e": ["In +0.99"], "dipole_D": 0.01, "symmetry_number": 6}, "H": {"spin": "doublet", "dipole_D": 0.0, "symmetry_number": 1}, "InF2": {"spin": "doublet", "charges_e": ["In +0.71"], "dipole_D": 3.34, "symmetry_number": 2}, "HF": {"spin": "singlet", "reacting_bonds": ["H–F 0.93 Å, order 0.97"], "dipole_D": 1.9, "symmetry_number": 1}}, "reaction_enthalpy_at_298_K_kJ_mol": {"ωB97M-V": -137.4, "PW6B95-D3(BJ)": -145.7, "PBE0-D3(BJ)": -143.3, "r²SCAN-D4": -141.3, "CCSD(T)": -134.5, "range": "11.2 kJ/mol, 8% of their mean size", "signs": "agree"}, "of_which_zero_point_kJ_mol": 18.4, "reaction_entropy_at_298_K_J_mol_K": 41.2, "ωB97M-V_reaction_free_energy_at_1_bar_kJ_mol": {"100 °C": -152.9, "200 °C": -156.8, "300 °C": -160.6, "400 °C": -164.1}, "paths": [{"whole_spin": "doublet", "tries": 264, "path": "The lowest found. A lower one may exist.", "stages": [{"saddle_between": "the reactants' complex and the products' complex, by descents in DFT", "imaginary_mode_cm-1": "166i", "enthalpy_over_the_free_reactants_at_298_K_kJ_mol": {"ωB97M-V": -1.9, "PW6B95-D3(BJ)": -8.2, "PBE0-D3(BJ)": -8.9, "r²SCAN-D4": -24.9, "CCSD(T)": 3.9, "range": "28.8 kJ/mol, 301% of their mean size", "signs": "differ"}, "of_which_zero_point_kJ_mol": 7.4, "entropy_at_298_K_J_mol_K": -86.8, "parting": ["In–F 2.02 Å, order 0.65"], "forming": ["H–F 1.65 Å, order 0.20"], "other_bonds_between_the_two": ["In–H 1.96 Å, order 0.45"], "charge_on_the_first_reactants_atoms_e": -0.07, "spin_on_them": 0.53, "structure_Å": "In 0.00 0.00 0.00; F 0.80 -0.28 -1.73; F -1.88 0.75 0.04; F 0.57 -1.03 1.52; H -0.66 1.81 0.36"}], "lowest_complexes_found": [{"what": "the products' complex", "enthalpy_over_the_free_reactants_at_298_K_kJ_mol": {"ωB97M-V": -188.4, "PW6B95-D3(BJ)": -192.5, "PBE0-D3(BJ)": -192.3, "r²SCAN-D4": -199.2, "range": "10.8 kJ/mol, 6% of their mean size", "signs": "agree"}, "entropy_at_298_K_J_mol_K": -77.6, "parting": ["In–F 2.40 Å, order 0.25"], "forming": ["H–F 0.99 Å, order 0.78"], "other_bonds_between_the_two": ["F–H 1.50 Å, order 0.17"], "charge_on_the_first_reactants_atoms_e": -0.16, "spin_on_them": 1.0}]}], "rates": {"°C": [100, 200, 300, 400], "log10_rate_constant_cm3_per_molecule_and_s": {"ωB97M-V": [-10.7, -10.6, -10.5, -10.4], "PW6B95-D3(BJ)": [-9.8, -9.9, -9.9, -9.9], "PBE0-D3(BJ)": [-9.7, -9.8, -9.9, -9.9], "r²SCAN-D4": [-8.7, -8.7, -8.8, -8.9], "CCSD(T)": [-11.5, -11.2, -11.0, -10.9], "range": [2.8, 2.5, 2.2, 2.0]}, "ωB97M-V_log10_chance_per_collision": [-2.0, -2.0, -1.9, -1.9], "ωB97M-V_limited_at_300_°C_by": "a saddle", "ωB97M-V_tunnelling_factor_at_the_highest_saddle": [1.0, 1.0, 1.0, 1.0]}, "doubts": ["Some of these results are doubtful; see the notes after them."], "notes_on_the_results": {"doubts": ["Its highest saddle lies below the free reactants in electronic energy, where transition-state theory overstates the rate. No barrier was sought on the way into the complex before it."]}, "run_times": ["search over shapes, conformers and spins, with the learned potential OrbMol-v2, 3 runs (2 to 4 atoms): 12 to 21 s each on 4 vCPUs (AMD EPYC).", "ωB97X-D3(BJ) relaxations and vibrations, and single points in four functionals, in PySCF, 4 runs (1 to 4 atoms): 3 to 75 s each on 4 vCPUs (AMD EPYC).", "search for a reaction's path, with the learned potential OrbMol-v2, 2 runs (5 atoms): 62 to 164 s each on 16 vCPUs (AMD EPYC, Intel Xeon).", "ωB97X-D3(BJ) saddle search and vibrations, and single points in four functionals, in PySCF (5 atoms): 666 s on 4 vCPUs (AMD EPYC).", "ωB97X-D3(BJ) relaxation of a complex, its vibrations, and single points in four functionals, in PySCF (5 atoms): 241 s on 4 vCPUs (AMD EPYC).", "CCSD(T) in a triple-zeta basis, and MP2 in that and a quadruple-zeta one, in PySCF (5 atoms): 464 s on 8 vCPUs (AMD EPYC).", "CCSD(T) in a triple-zeta basis, and MP2 in that and a quadruple-zeta one, in PySCF, 4 runs (1 to 4 atoms): 2 to 266 s each on 4 vCPUs (AMD EPYC)."]}